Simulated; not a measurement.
{"formula": "BaY2Ge3O10", "space_group": "P2_1/m", "property": "band gap", "method": {"name": "HSE06, without phonons or spin–orbit coupling, but for the values that name the coupling", "program": "dft", "known_error": "In our tests on crystals other than halides to which it gave 4 to 6 eV, HSE06 missed 14 measured band gaps by 0.4 eV on average, nearly always too narrow, and 28 edges of absorption by as much, either way."}, "notes": ["Coordinates of k are in the reciprocal axes of the conventional cell."], "values": {"band_gap_eV": 5.51, "gap_type": "direct", "valence_top_at": "Γ", "conduction_bottom_at": "Γ", "least_direct_gap_eV": 5.51, "band_gap_with_spin_orbit_eV": 5.51}, "structure": {"cell": {"a": 5.599, "b": 12.425, "c": 7.001, "beta": 106.41}, "sites": [["Ba", "2e", 0.2344, 0.25, 0.4879], ["Y", "4f", 0.1518, 0.6012, 0.1758], ["Ge", "2e", 0.4199, 0.25, 0.0246], ["Ge", "4f", 0.3052, 0.5523, 0.7017], ["O", "2e", 0.1202, 0.25, 0.8604], ["O", "2e", 0.6583, 0.25, 0.9119], ["O", "4f", 0.1165, 0.5402, 0.8633], ["O", "4f", 0.1358, 0.6174, 0.4875], ["O", "4f", 0.4318, 0.1384, 0.184], ["O", "4f", 0.4479, 0.0686, 0.6809]], "relaxed_in": "r²SCAN", "starting_structure": "a guess, made by putting other elements into another crystal's structure, and relaxing or resizing it with learned potentials"}, "ground_state": {"method": "r²SCAN", "program": "dft", "energy_above_hull_meV_per_atom": 2, "band_gap_eV": 4.4, "magnetic_order": "none"}, "notes_on_the_results": {"notes": ["The valence bands are as high at the zone-boundary point k = (0, 0, 0.5), to within 0.01 eV.", "Spin–orbit coupling doesn't change the gap in r²SCAN on this structure, and so is taken not to change HSE06's."]}, "run_times": {"this_property": ["HSE06 single point with band energies (32 atoms, 12 k-points, bands at 6 k-points): 31 s on 16 vCPUs (AMD EPYC).", "r²SCAN+SOC single point with band energies (32 atoms, 24 k-points, with a search for the band edges over many further k-points): 34 s on 16 vCPUs (AMD EPYC).", "Together these used 17 vCPU-minutes.", "Of these, the runs added for a study of the band edges with spin–orbit coupling (methods run: r²SCAN+SOC) used 9.1 vCPU-minutes.", "A calculation may also rest on runs that weren't added for it."]}}